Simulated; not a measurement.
{"material": "Pm-3m RuAl(100) on P-4m2 Si₃Ge(110) [diamond structure (100)]", "family": "metals on semiconductors and insulators", "design": {"substrate": "Si3Ge", "film": "RuAl", "fit": 1}, "method": "One abrupt interface between two stoichiometric slabs in vacuum, at 0 K, with the film strained to the substrate. Indices are on the axes of each space group's standard setting. Each crystal was relaxed beforehand in r²SCAN+rVV10 in VASP. The learned potential PET-MAD ranked its faces and endings, and with D3 chose the arrangement, and but for magnetic metals and some other magnets set the film's thinning and inner displacements and each slab's far face, which DFT holds as they are. r²SCAN+rVV10 in our DFT code (PAW, 480 eV, dipole correction) relaxed up to 6 Å on each side of the interface, and the same atoms of each slab alone, for up to three pairs of endings. The values are those of the pair with the highest work of separation less the cost of its two cuts, which is the potential's less what the bare slabs gain in DFT. Band edges are those of the unstrained bulk crystals in HSE06, plus any spin–orbit shift from r²SCAN in VASP, lined up by the atoms' potentials in each slab's middle, and followed to the interface along any field there.", "check_against_measurements": {"summary": "The barriers were compared with published measurements on 249 pairs, whatever face was measured and with a pair's two barriers related by its measured gap, and were 0.45 eV off for electrons and 0.53 for holes (root mean square), with the largest misses on wide gaps. Their differences between two substrates under one metal beat predicting none, though for electrons only narrowly without the gaps of over 5 eV, but those between two metals on one substrate didn't: they were 0.44 eV off against 0.38, though 70% of those measured at 0.2 eV or more had the right sign. The works were compared with those of 62 pairs, mostly from liquid drops on ceramics or glass and then raised by 28% (the median by which the solid metals' calculated surface energies exceed their liquids' measured surface tensions), and were 0.76 J/m² too high on average, most of all on nitrides, SiC and diamond, and their differences were worse than predicting none (1.04 against 0.54 J/m²). The dipole is unchecked. Where two metals' barriers were calculated to differ by 0.65 eV or more, the measured difference was typically a third of that, so a ranking of metals is the calculation's, and may not hold in real contacts. The 25 electron barriers that were calculated at 0.6 eV or less, with 1.5 eV or more for holes, were 0.5 eV too low on average. About a fifth of the library was added after this comparison: most of its magnets, ordered alloys and semimetals, every crystal of over 24 atoms, and those with Pr, Nd or a noble gas. Eleven electron barriers with those metals, seven of them Cr's, were then 0.77 eV off, or 0.43 without Cr on BN, which was 2.2 eV too low. Three more were stopped unfinished.", "properties": {"electron barrier": {"bar": "missed, with an error in a change of substrate of 0.63 eV, against a bar of 0.40 and 1.31 for predicting no change", "least_change_taken_as_resolved": "0.65 eV"}, "hole barrier": {"bar": "missed, with an error in a change of substrate of 0.80 eV, against a bar of 0.40 and 1.71 for predicting no change", "least_change_taken_as_resolved": "0.8 eV"}}, "failed": {"a barrier's change between two metals on one substrate": "an error of 0.44 eV, against a bar of 0.40 and 0.38 for predicting no change", "work of separation": "an error in a change of 1.04 J/m², against a bar of 0.45 and 0.54 for predicting no change"}}, "known_limit": "Against measurements of liquid metals on crystals with a gap, this method's works of separation did worse than predicting no change. They are those of ideal, clean faces, and can be many times the measured ones, above all on diamond, SiC and nitrides.", "warnings": ["Under this face, Si₃Ge's ordered cell has planes with unlike shares of Si and Ge, where a random alloy's are alike. So its bare levels and the values belong to this ordering and ending, and needn't be the alloy's.", "Si₃Ge is a small ordered cell, which stands for a crystal whose mixed atoms are usually disordered. Its gap and band edges may differ from a random one's by a few tenths of an eV.", "Nothing tests how far the two crystals would react in time, or whether this interface could be grown. Other faces, endings or oxygen contents can give very different values."], "caution": "Some of these results are doubtful; see the notes after them.", "substrate": {"formula": "Si3Ge", "space_group": "P-4m2", "lattice_lengths_A": [3.868, 3.868, 5.496], "face": "(110)", "cells_in_the_ending": 1, "outer_planes_before_relaxing": "Si, SiGe at 1.4 Å, Si₂ at 2.7 Å (the cut goes through a plane of Si₂, and leaves it partly filled, with Si)", "on_the_relaxed_bare_face": "each element's outermost atom lies at a depth of 0.0 Å for Si and 0.7 Å for Ge", "hse06_gap_eV": 0.82, "r2scan_rvv10_gap_without_spin_orbit_coupling_eV": 0.47, "spin_orbit_coupling_included": true, "bare_ionisation_energy_eV": 4.96, "bare_electron_affinity_eV": 4.14}, "film": {"formula": "RuAl", "space_group": "Pm-3m", "lattice_lengths_A": [2.979, 2.979, 2.979], "face": "(100)", "cells_in_the_ending": 1, "outer_planes_before_relaxing": "Ru, Al at 1.5 Å, Ru at 3.0 Å", "on_the_relaxed_bare_face": "each element's outermost atom lies at a depth of 0.0 Å for Ru and 1.3 Å for Al", "note": "The lattice lengths are the unstrained crystal's, and the bare levels the strained film's.", "bare_work_function_eV": 4.45}, "fit": "13 cells of RuAl(100) on 4 of Si₃Ge(110), with [02-3] along [1-10], in 120.3 Å² and 264 atoms; the film is strained by +2.4% and +1.9% in the plane and −1.6% along its normal", "values": {"electron_barrier_eV": 0.39, "hole_barrier_eV": 0.44, "work_of_separation_J_per_m2": 5.82, "shortest_distance_across_A": 2.29, "interface_dipole_eV": -0.07}, "standard_errors": {}, "definitions": {"electron_barrier_eV": "The substrate's conduction edge less the Fermi level.", "hole_barrier_eV": "The Fermi level less the substrate's valence edge.", "work_of_separation_J_per_m2": "The energy to part the interface into two relaxed slabs, with the film still strained.", "shortest_distance_across_A": "The shortest distance between an atom of the substrate and one of the film.", "interface_dipole_eV": "How far joining raises the film's levels against the substrate's, from where a common vacuum level puts them."}, "search": ["the learned potential PET-MAD, with D3's dispersion, relaxed 32 placings of 2 pairs of endings, and has a work of separation of 6.09 J/m² for this one", "Si₃Ge ends, before relaxing and in one cell of its face, in Si, SiGe at 1.4 Å, Si₂ at 2.7 Å (the cut goes through a plane of Si₂, and leaves it partly filled, with Si)", "RuAl ends, before relaxing and in one cell of its face, in Ru, Al at 1.5 Å, Ru at 3.0 Å", "Si₃Ge's indices are on its ordered cell's axes, and its (110) is the (100) face of its parent diamond structure", "the far face of Si₃Ge, away from the interface, is capped with hydrogen, which the count of atoms includes"], "other_endings": [], "bonding": "shortest distance across 2.29 Å (Ru–Si, the film's atom first); contacts within 1.17 times their covalent radii and 0.7 Å of both atoms' shortest: Ru–Si 33.3 per nm² at 2.29–2.88 Å, Ru–Ge 13.3 per nm² at 2.39–2.63 Å, Al–Si 1.7 per nm² at 2.67–2.70 Å", "structure": {"cell_A": [[10.941, 0.0, 0.0], [0.0, 10.992, 0.0], [0.0, 0.0, 50.4]], "symbols": "Si Ge Si Si Si Ge Si Si Si Ge Si Si Si Ge Si Si Si Ge Si Si Si Ge Si Si Si Ge Si Si Si Ge Si Si Si Ge Si Si H H H H Si Ge Si Si Si Ge Si Si Si Ge Si Si Si Ge Si Si Si Ge Si Si Si Ge Si Si Si Ge Si Si Si Ge Si Si Si Ge Si Si H H H H Si Ge Si Si Si Ge Si Si Si Ge Si Si Si Ge Si Si Si Ge Si Si Si Ge Si Si Si Ge Si Si Si Ge Si Si Si Ge Si Si H H H H Si Ge Si Si Si Ge Si Si Si Ge Si Si Si Ge Si Si Si Ge Si Si Si Ge Si Si Si Ge Si Si Si Ge Si Si Si Ge Si Si H H H H Al Ru Al Ru Al Ru Al Ru Al Ru Al Ru Al Ru Al Ru Al Ru Al Ru Al Ru Al Ru Al Ru Al Ru Al Ru Al Ru Al Ru Al Ru Al Ru Al Ru Al Ru Al Ru Al Ru Al Ru Al Ru Al Ru Al Ru Al Ru Al Ru Al Ru Al Ru Al Ru Al Ru Al Ru Al Ru Al Ru Al Ru Al Ru Al Ru Al Ru Al Ru Al Ru Al Ru Al Ru Al Ru Al Ru Al Ru Al Ru Al Ru Al Ru Al Ru Al Ru", "substrate_atoms": 160, "positions_from_the_learned_potential_A": [[4.04, 1.4, 8.29], [10.87, 0.07, 9.65], [2.78, 2.71, 9.71], [1.35, 1.4, 11.03], [4.13, 4.1, 11.03], [2.73, 10.99, 12.39], [0.01, 2.76, 12.41], [4.1, 1.41, 13.76], [1.37, 4.09, 13.77], [0.0, 0.0, 15.14], [2.74, 2.75, 15.14], [1.37, 1.4, 16.5], [4.1, 4.09, 16.5], [2.74, 0.0, 17.87], [0.0, 2.75, 17.87], [4.1, 1.4, 19.24], [1.37, 4.09, 19.24], [0.0, 0.0, 20.61], [2.74, 2.75, 20.61], [1.37, 1.4, 21.97], [4.1, 4.09, 21.97], [2.74, 0.0, 23.34], [0.0, 2.75, 23.34], [4.1, 1.4, 24.71], [1.37, 4.09, 24.71], [0.0, 0.0, 26.08], [2.74, 2.75, 26.08], [1.41, 1.35, 27.4], [4.15, 4.08, 27.47], [2.74, 10.93, 28.87], [10.93, 2.62, 28.77], [3.19, 1.93, 30.14], [1.68, 3.77, 29.85], [1.06, 1.38, 31.55], [2.73, 3.99, 31.88], [4.4, 6.33, 31.87], [3.18, 0.55, 7.43], [4.9, 2.25, 7.42], [0.78, 10.26, 8.67], [1.96, 3.56, 8.81], [4.04, 6.9, 8.29], [10.87, 5.57, 9.65], [2.78, 8.21, 9.71], [1.35, 6.9, 11.03], [4.13, 9.6, 11.03], [2.73, 5.49, 12.39], [0.01, 8.25, 12.41], [4.1, 6.9, 13.76], [1.37, 9.59, 13.77], [0.0, 5.5, 15.14], [2.74, 8.24, 15.14], [1.37, 6.9, 16.5], [4.1, 9.59, 16.5], [2.74, 5.5, 17.87], [0.0, 8.24, 17.87], [4.1, 6.9, 19.24], [1.37, 9.59, 19.24], [0.0, 5.5, 20.61], [2.74, 8.24, 20.61], [1.37, 6.9, 21.97], [4.1, 9.59, 21.97], [2.74, 5.5, 23.34], [0.0, 8.24, 23.34], [4.1, 6.9, 24.71], [1.37, 9.59, 24.71], [0.0, 5.5, 26.08], [2.74, 8.24, 26.08], [1.31, 6.94, 27.38], [4.18, 9.59, 27.5], [2.67, 5.53, 28.64], [10.92, 8.31, 28.73], [3.62, 7.24, 29.96], [0.87, 10.0, 30.13], [0.16, 5.62, 31.54], [1.96, 8.0, 31.64], [3.61, 10.58, 31.63], [3.18, 6.05, 7.43], [4.9, 7.74, 7.42], [0.78, 4.77, 8.67], [1.96, 9.06, 8.81], [9.51, 1.4, 8.29], [5.4, 0.07, 9.65], [8.25, 2.71, 9.71], [6.82, 1.4, 11.03], [9.6, 4.1, 11.03], [8.2, 10.99, 12.39], [5.48, 2.76, 12.41], [9.57, 1.41, 13.76], [6.84, 4.09, 13.77], [5.47, 0.0, 15.14], [8.21, 2.75, 15.14], [6.84, 1.4, 16.5], [9.57, 4.09, 16.5], [8.21, 0.0, 17.87], [5.47, 2.75, 17.87], [9.57, 1.4, 19.24], [6.84, 4.09, 19.24], [5.47, 0.0, 20.61], [8.21, 2.75, 20.61], [6.84, 1.4, 21.97], [9.57, 4.09, 21.97], [8.21, 0.0, 23.34], [5.47, 2.75, 23.34], [9.57, 1.4, 24.71], [6.84, 4.09, 24.71], [5.47, 0.0, 26.08], [8.21, 2.75, 26.08], [6.83, 1.37, 27.51], [9.65, 4.01, 27.35], [8.05, 10.93, 29.01], [5.47, 2.69, 28.93], [10.04, 0.82, 30.12], [7.49, 3.54, 29.98], [5.28, 2.23, 31.52], [7.66, 0.35, 31.6], [9.33, 3.15, 31.66], [8.65, 0.55, 7.43], [10.37, 2.25, 7.42], [6.25, 10.26, 8.67], [7.43, 3.56, 8.81], [9.51, 6.9, 8.29], [5.4, 5.57, 9.65], [8.25, 8.21, 9.71], [6.82, 6.9, 11.03], [9.6, 9.6, 11.03], [8.2, 5.49, 12.39], [5.48, 8.25, 12.41], [9.57, 6.9, 13.76], [6.84, 9.59, 13.77], [5.47, 5.5, 15.14], [8.21, 8.24, 15.14], [6.84, 6.9, 16.5], [9.57, 9.59, 16.5], [8.21, 5.5, 17.87], [5.47, 8.24, 17.87], [9.57, 6.9, 19.24], [6.84, 9.59, 19.24], [5.47, 5.5, 20.61], [8.21, 8.24, 20.61], [6.84, 6.9, 21.97], [9.57, 9.59, 21.97], [8.21, 5.5, 23.34], [5.47, 8.24, 23.34], [9.57, 6.9, 24.71], [6.84, 9.59, 24.71], [5.47, 5.5, 26.08], [8.21, 8.24, 26.08], [6.8, 6.95, 27.55], [9.45, 9.64, 27.47], [8.28, 5.38, 28.65], [5.49, 8.37, 29.06], [9.73, 6.72, 29.91], [6.07, 8.93, 31.46], [6.79, 4.93, 31.67], [8.58, 7.31, 31.82], [10.12, 9.72, 31.77], [8.65, 6.05, 7.43], [10.37, 7.74, 7.42], [6.25, 4.77, 8.67], [7.43, 9.06, 8.81], [9.41, 3.05, 42.98], [9.83, 0.93, 41.77], [9.41, 3.05, 40.21], [9.83, 0.94, 38.79], [9.41, 3.04, 37.33], [9.84, 0.94, 35.8], [9.41, 3.04, 34.46], [9.78, 0.96, 32.63], [2.68, 3.9, 42.98], [3.1, 1.78, 41.77], [2.68, 3.9, 40.21], [3.1, 1.78, 38.79], [2.67, 3.88, 37.34], [3.1, 1.76, 35.83], [2.67, 3.88, 34.55], [3.15, 1.74, 32.73], [0.15, 5.59, 42.98], [0.57, 3.47, 41.77], [0.15, 5.59, 40.21], [0.57, 3.47, 38.79], [0.15, 5.58, 37.34], [0.57, 3.45, 35.84], [0.14, 5.58, 34.52], [0.55, 3.48, 32.79], [6.89, 4.74, 42.98], [7.31, 2.63, 41.77], [6.89, 4.74, 40.21], [7.31, 2.63, 38.79], [6.89, 4.74, 37.34], [7.31, 2.62, 35.84], [6.9, 4.74, 34.53], [7.32, 2.6, 32.75], [4.36, 6.43, 42.98], [4.78, 4.32, 41.77], [4.36, 6.43, 40.21], [4.78, 4.32, 38.79], [4.36, 6.43, 37.35], [4.79, 4.3, 35.88], [4.37, 6.44, 34.57], [4.77, 4.28, 32.94], [1.84, 8.13, 42.98], [2.26, 6.01, 41.77], [1.84, 8.12, 40.21], [2.26, 6.01, 38.79], [1.84, 8.14, 37.34], [2.26, 6.01, 35.89], [1.86, 8.15, 34.5], [2.24, 6.01, 32.96], [10.25, 9.82, 42.98], [10.67, 7.7, 41.77], [10.25, 9.81, 40.21], [10.67, 7.7, 38.79], [10.26, 9.83, 37.33], [10.68, 7.71, 35.88], [10.25, 9.82, 34.47], [10.73, 7.71, 32.9], [8.57, 7.28, 42.98], [8.99, 5.16, 41.77], [8.57, 7.28, 40.21], [8.99, 5.16, 38.79], [8.58, 7.29, 37.35], [8.99, 5.16, 35.89], [8.59, 7.29, 34.54], [8.98, 5.17, 32.94], [6.05, 8.97, 42.98], [6.47, 6.85, 41.77], [6.05, 8.97, 40.21], [6.47, 6.86, 38.79], [6.05, 8.98, 37.34], [6.47, 6.87, 35.88], [6.04, 9.0, 34.5], [6.47, 6.93, 32.9], [3.52, 10.66, 42.98], [3.94, 8.54, 41.77], [3.52, 10.66, 40.21], [3.94, 8.55, 38.79], [3.52, 10.67, 37.33], [3.94, 8.56, 35.87], [3.52, 10.65, 34.46], [3.98, 8.54, 32.84], [1.0, 1.36, 42.98], [1.42, 10.24, 41.77], [1.0, 1.36, 40.21], [1.42, 10.24, 38.79], [0.99, 1.35, 37.32], [1.42, 10.25, 35.81], [1.0, 1.34, 34.44], [1.45, 10.15, 32.64], [7.73, 0.52, 42.98], [8.15, 9.39, 41.77], [7.73, 0.51, 40.21], [8.15, 9.39, 38.79], [7.73, 0.52, 37.33], [8.15, 9.41, 35.85], [7.72, 0.54, 34.46], [8.09, 9.4, 32.85], [5.2, 2.21, 42.98], [5.62, 0.09, 41.77], [5.2, 2.21, 40.21], [5.62, 0.09, 38.79], [5.2, 2.2, 37.34], [5.63, 0.09, 35.84], [5.21, 2.18, 34.49], [5.63, 0.06, 32.73]], "relaxed_positions_A": [[4.04, 1.4, 8.29], [10.87, 0.07, 9.65], [2.78, 2.71, 9.71], [1.35, 1.4, 11.03], [4.13, 4.1, 11.03], [2.73, 10.99, 12.39], [0.01, 2.76, 12.41], [4.1, 1.41, 13.76], [1.37, 4.09, 13.77], [0.0, 0.0, 15.14], [2.74, 2.75, 15.14], [1.37, 1.4, 16.5], [4.1, 4.09, 16.5], [2.74, 0.0, 17.87], [0.0, 2.75, 17.87], [4.1, 1.4, 19.24], [1.37, 4.09, 19.24], [0.0, 0.0, 20.61], [2.74, 2.75, 20.61], [1.37, 1.4, 21.97], [4.1, 4.09, 21.97], [2.74, 0.0, 23.34], [0.0, 2.75, 23.34], [4.1, 1.4, 24.71], [1.37, 4.09, 24.71], [0.0, 0.0, 26.08], [2.74, 2.75, 26.08], [1.41, 1.37, 27.41], [4.14, 4.07, 27.5], [2.76, 10.95, 28.88], [10.89, 2.64, 28.75], [3.04, 2.01, 30.21], [1.41, 3.95, 30.0], [1.07, 1.38, 31.58], [2.84, 4.0, 31.87], [4.41, 6.36, 31.86], [3.18, 0.55, 7.43], [4.9, 2.25, 7.42], [0.78, 10.26, 8.67], [1.96, 3.56, 8.81], [4.04, 6.9, 8.29], [10.87, 5.57, 9.65], [2.78, 8.21, 9.71], [1.35, 6.9, 11.03], [4.13, 9.6, 11.03], [2.73, 5.49, 12.39], [0.01, 8.25, 12.41], [4.1, 6.9, 13.76], [1.37, 9.59, 13.77], [0.0, 5.5, 15.14], [2.74, 8.24, 15.14], [1.37, 6.9, 16.5], [4.1, 9.59, 16.5], [2.74, 5.5, 17.87], [0.0, 8.24, 17.87], [4.1, 6.9, 19.24], [1.37, 9.59, 19.24], [0.0, 5.5, 20.61], [2.74, 8.24, 20.61], [1.37, 6.9, 21.97], [4.1, 9.59, 21.97], [2.74, 5.5, 23.34], [0.0, 8.24, 23.34], [4.1, 6.9, 24.71], [1.37, 9.59, 24.71], [0.0, 5.5, 26.08], [2.74, 8.24, 26.08], [1.32, 6.94, 27.37], [4.19, 9.58, 27.51], [2.65, 5.51, 28.67], [10.93, 8.31, 28.73], [3.64, 7.24, 29.93], [0.9, 10.0, 30.1], [0.16, 5.66, 31.49], [2.01, 8.0, 31.62], [3.63, 10.59, 31.64], [3.18, 6.05, 7.43], [4.9, 7.74, 7.42], [0.78, 4.77, 8.67], [1.96, 9.06, 8.81], [9.51, 1.4, 8.29], [5.4, 0.07, 9.65], [8.25, 2.71, 9.71], [6.82, 1.4, 11.03], [9.6, 4.1, 11.03], [8.2, 10.99, 12.39], [5.48, 2.76, 12.41], [9.57, 1.41, 13.76], [6.84, 4.09, 13.77], [5.47, 0.0, 15.14], [8.21, 2.75, 15.14], [6.84, 1.4, 16.5], [9.57, 4.09, 16.5], [8.21, 0.0, 17.87], [5.47, 2.75, 17.87], [9.57, 1.4, 19.24], [6.84, 4.09, 19.24], [5.47, 0.0, 20.61], [8.21, 2.75, 20.61], [6.84, 1.4, 21.97], [9.57, 4.09, 21.97], [8.21, 0.0, 23.34], [5.47, 2.75, 23.34], [9.57, 1.4, 24.71], [6.84, 4.09, 24.71], [5.47, 0.0, 26.08], [8.21, 2.75, 26.08], [6.81, 1.39, 27.52], [9.64, 4.02, 27.33], [8.05, 10.97, 29.02], [5.46, 2.7, 28.99], [10.09, 0.82, 30.08], [7.52, 3.62, 29.9], [5.32, 2.24, 31.51], [7.69, 0.37, 31.52], [9.35, 3.16, 31.62], [8.65, 0.55, 7.43], [10.37, 2.25, 7.42], [6.25, 10.26, 8.67], [7.43, 3.56, 8.81], [9.51, 6.9, 8.29], [5.4, 5.57, 9.65], [8.25, 8.21, 9.71], [6.82, 6.9, 11.03], [9.6, 9.6, 11.03], [8.2, 5.49, 12.39], [5.48, 8.25, 12.41], [9.57, 6.9, 13.76], [6.84, 9.59, 13.77], [5.47, 5.5, 15.14], [8.21, 8.24, 15.14], [6.84, 6.9, 16.5], [9.57, 9.59, 16.5], [8.21, 5.5, 17.87], [5.47, 8.24, 17.87], [9.57, 6.9, 19.24], [6.84, 9.59, 19.24], [5.47, 5.5, 20.61], [8.21, 8.24, 20.61], [6.84, 6.9, 21.97], [9.57, 9.59, 21.97], [8.21, 5.5, 23.34], [5.47, 8.24, 23.34], [9.57, 6.9, 24.71], [6.84, 9.59, 24.71], [5.47, 5.5, 26.08], [8.21, 8.24, 26.08], [6.78, 6.97, 27.51], [9.47, 9.64, 27.48], [8.27, 5.44, 28.57], [5.54, 8.38, 29.07], [9.68, 6.75, 29.88], [6.07, 8.9, 31.52], [6.87, 4.89, 31.69], [8.58, 7.32, 31.79], [10.14, 9.7, 31.76], [8.65, 6.05, 7.43], [10.37, 7.74, 7.42], [6.25, 4.77, 8.67], [7.43, 9.06, 8.81], [9.45, 3.05, 42.99], [9.87, 0.93, 41.78], [9.45, 3.05, 40.22], [9.87, 0.93, 38.8], [9.45, 3.03, 37.34], [9.87, 0.94, 35.8], [9.44, 3.05, 34.45], [9.8, 0.95, 32.61], [2.71, 3.9, 42.99], [3.13, 1.78, 41.78], [2.71, 3.89, 40.22], [3.13, 1.78, 38.8], [2.7, 3.88, 37.35], [3.13, 1.76, 35.83], [2.71, 3.88, 34.54], [3.21, 1.76, 32.75], [0.19, 5.59, 42.99], [0.61, 3.47, 41.78], [0.19, 5.58, 40.22], [0.61, 3.47, 38.8], [0.19, 5.58, 37.36], [0.6, 3.46, 35.83], [0.17, 5.58, 34.52], [0.61, 3.52, 32.73], [6.92, 4.74, 42.99], [7.34, 2.62, 41.78], [6.92, 4.74, 40.22], [7.34, 2.63, 38.8], [6.92, 4.73, 37.36], [7.34, 2.62, 35.85], [6.95, 4.73, 34.53], [7.36, 2.56, 32.81], [4.4, 6.43, 42.99], [4.82, 4.31, 41.78], [4.4, 6.43, 40.22], [4.82, 4.32, 38.8], [4.4, 6.43, 37.36], [4.82, 4.31, 35.88], [4.4, 6.44, 34.55], [4.84, 4.29, 32.94], [1.87, 8.12, 42.99], [2.29, 6.01, 41.78], [1.87, 8.12, 40.22], [2.29, 6.01, 38.8], [1.87, 8.13, 37.35], [2.29, 6.01, 35.89], [1.88, 8.14, 34.5], [2.26, 6.03, 32.95], [10.29, 9.81, 42.99], [10.71, 7.7, 41.78], [10.29, 9.81, 40.22], [10.71, 7.7, 38.8], [10.29, 9.83, 37.34], [10.71, 7.71, 35.88], [10.28, 9.82, 34.47], [10.74, 7.71, 32.91], [8.6, 7.28, 42.99], [9.02, 5.16, 41.78], [8.6, 7.28, 40.22], [9.02, 5.16, 38.8], [8.6, 7.28, 37.35], [9.03, 5.16, 35.89], [8.62, 7.27, 34.53], [9.04, 5.17, 32.9], [6.08, 8.97, 42.99], [6.5, 6.85, 41.78], [6.08, 8.97, 40.22], [6.5, 6.85, 38.8], [6.08, 8.97, 37.35], [6.5, 6.86, 35.88], [6.07, 8.98, 34.5], [6.5, 6.93, 32.88], [3.55, 10.66, 42.99], [3.97, 8.54, 41.78], [3.55, 10.66, 40.22], [3.97, 8.54, 38.8], [3.54, 10.67, 37.34], [3.97, 8.56, 35.88], [3.55, 10.66, 34.46], [4.01, 8.56, 32.87], [1.03, 1.36, 42.99], [1.45, 10.23, 41.78], [1.03, 1.36, 40.22], [1.45, 10.24, 38.8], [1.02, 1.35, 37.33], [1.45, 10.24, 35.81], [1.03, 1.36, 34.44], [1.46, 10.15, 32.63], [7.76, 0.51, 42.99], [8.18, 9.39, 41.78], [7.76, 0.51, 40.22], [8.18, 9.39, 38.8], [7.77, 0.51, 37.34], [8.18, 9.4, 35.86], [7.76, 0.53, 34.44], [8.12, 9.39, 32.83], [5.24, 2.2, 42.99], [5.66, 0.09, 41.78], [5.24, 2.2, 40.22], [5.66, 0.09, 38.8], [5.23, 2.19, 37.35], [5.66, 0.08, 35.85], [5.25, 2.17, 34.49], [5.67, 0.03, 32.72]], "largest_force_eV_per_A": 0.058}, "notes_on_the_results": {"warnings": ["Si₃Ge's bare levels, and so the dipole, are those of its partly filled plane, and may be far from a real surface's. So may the line-up, where the crystals hardly bond.", "The joined cell has rearranged, moving an atom of Si in Si₃Ge by 2.5 Å, and another search could end elsewhere.", "Alone, the slab of Si₃Ge has rearranged, moving an atom of Si by 2.0 Å. Its bare levels are that slab's, and the work is measured against it."]}, "run_times": ["structure search with the learned potential PET-MAD and D3 (264 atoms): 648 s on 16 vCPUs (AMD EPYC).", "r²SCAN+rVV10 potentials and edges of a bulk crystal in our DFT code (4 atoms): 4 s on 16 vCPUs (AMD EPYC).", "HSE06 band edges of a bulk crystal in our DFT code (4 atoms): 7 s on 16 vCPUs (AMD EPYC).", "r²SCAN+rVV10 relaxation of a slab in our DFT code, 3 runs (104 to 264 atoms): 281 to 851 s each on 16 vCPUs (Intel Xeon).", "r²SCAN+rVV10 single point of a slab in our DFT code (264 atoms): 332 s on 60 vCPUs (Intel Xeon).", "r²SCAN+rVV10 single point of a slab in our DFT code, 2 runs (104 to 160 atoms): 183 to 236 s each on 16 vCPUs (Intel Xeon)."]}